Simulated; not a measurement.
{"material": "Fm-3m PbS(100) on P-4m2 AlGaAs₂(100) [zincblende (110)]", "family": "junctions of semiconductors and insulators", "design": {"substrate": "AlGaAs2", "film": "PbS", "fit": 1}, "method": "One abrupt interface between two stoichiometric slabs in vacuum, at 0 K, with the film strained to the substrate. Indices are on the axes of each space group's standard setting. Each crystal was relaxed beforehand in r²SCAN+rVV10 in VASP. The learned potential PET-MAD ranked its faces and endings, and with D3 chose the arrangement, and but for magnetic metals and some other magnets set the film's thinning and inner displacements and each slab's far face, which DFT holds as they are. r²SCAN+rVV10 in our DFT code (PAW, 480 eV, dipole correction) relaxed up to 6 Å on each side of the interface, and the same atoms of each slab alone, for up to three pairs of endings. The values are those of the pair with the highest work of separation less the cost of its two cuts, which is the potential's less what the bare slabs gain in DFT. Band edges are those of the unstrained bulk crystals in HSE06, plus any spin–orbit shift, lined up by the atoms' potentials in each slab's middle, and followed to the interface along any field there. The spin–orbit shifts of PbS are HSE06's own, on that build. They're how far the whole zone's edges move, against the mean potential, when the coupling is turned on. The spin–orbit shifts of AlGaAs₂ are from r²SCAN in VASP.", "check_against_measurements": {"summary": "The valence offsets were compared with published measurements on 103 pairs, whatever face was measured, and the conduction offsets on 40, many of them derived from measured gaps. They were 0.91 and 0.93 eV off (root mean square). Half of the valence offsets were within 0.38 eV, but 19 missed by over 1 eV, and the worst by 3.9 eV. Sorted afterwards, those with a face that is said to be made neutral by a partly filled plane, or with a warning of a field, did no better than predicting no change, and those with a gap of over 6 eV were about 1.2 eV off. The work and the dipole are unchecked. About a fifth of the library was added after this comparison: most of its magnets, ordered alloys and semimetals, every crystal of over 24 atoms, and those with Pr, Nd or a noble gas.", "properties": {"valence offset": {"bar": "missed, with a mean error in a change of 0.92 eV, against a bar of 0.35 and 1.76 for predicting no change", "least_change_taken_as_resolved": "0.95 eV"}, "conduction offset": {"bar": "missed, with a mean error in a change of 0.70 eV, against a bar of 0.35 and 1.42 for predicting no change", "least_change_taken_as_resolved": "0.95 eV"}}}, "known_limit": "Our DFT code often warns that a k-mesh, which is shifted off Γ, lacks the crystal's symmetry. For 107 bulk crystals with that warning, the HSE06 gaps were within 0.1 eV of VASP's. Its effect on the slabs is untested.", "warnings": ["Under this face, AlGaAs₂'s ordered cell has planes with unlike shares of Ga and Al, where a random alloy's are alike. So its bare levels and the values belong to this ordering and ending, and needn't be the alloy's.", "AlGaAs₂ is a small ordered cell, which stands for a crystal whose mixed atoms are usually disordered. Its gap and band edges may differ from a random one's by a few tenths of an eV.", "Nothing tests how far the two crystals would react in time, or whether this interface could be grown. Other faces, endings or oxygen contents can give very different values."], "caution": "Some of these results are doubtful; see the notes after them.", "substrate": {"formula": "AlGaAs2", "space_group": "P-4m2", "lattice_lengths_A": [3.996, 3.996, 5.672], "face": "(100)", "cells_in_the_ending": 1, "outer_planes_before_relaxing": "AlAs, GaAs at 2.0 Å", "on_the_relaxed_bare_face": "each element's outermost atom lies at a depth of 0.0 Å for As, 0.7 Å for Al and 2.1 Å for Ga", "hse06_gap_eV": 1.75, "r2scan_rvv10_gap_without_spin_orbit_coupling_eV": 1.46, "spin_orbit_coupling_included": true, "bare_ionisation_energy_eV": 5.42, "bare_electron_affinity_eV": 3.67}, "film": {"formula": "PbS", "space_group": "Fm-3m", "lattice_lengths_A": [5.944, 5.944, 5.944], "face": "(100)", "cells_in_the_ending": 1, "outer_planes_before_relaxing": "PbS, PbS at 3.0 Å", "on_the_relaxed_bare_face": "each element's outermost atom lies at a depth of 0.0 Å for Pb and 0.1 Å for S", "note": "The lattice lengths are the unstrained crystal's, and the bare levels the strained film's.", "hse06_gap_eV": 0.3, "r2scan_rvv10_gap_without_spin_orbit_coupling_eV": 0.59, "spin_orbit_coupling_included": true, "bare_ionisation_energy_eV": 4.29, "bare_electron_affinity_eV": 3.98}, "fit": "4 cells of PbS(100) on 3 of AlGaAs₂(100), with [001] along [001], in 68.0 Å² and 136 atoms; the film is strained by +0.8% and −4.6% in the plane and +0.7% along its normal", "values": {"valence_offset_eV": -0.33, "conduction_offset_eV": -1.78, "work_of_separation_J_per_m2": 0.65, "shortest_distance_across_A": 2.29, "interface_dipole_eV": -1.46, "alignment": "a broken gap (type III), with the lower conduction edge in PbS and the higher valence edge in AlGaAs₂"}, "standard_errors": {}, "definitions": {"valence_offset_eV": "The film's valence edge less the substrate's.", "conduction_offset_eV": "The film's conduction edge less the substrate's.", "work_of_separation_J_per_m2": "The energy to part the interface into two relaxed slabs, with the film still strained.", "shortest_distance_across_A": "The shortest distance between an atom of the substrate and one of the film.", "interface_dipole_eV": "How far joining raises the film's levels against the substrate's, from where a common vacuum level puts them."}, "search": ["the learned potential PET-MAD, with D3's dispersion, relaxed 32 placings of 2 pairs of endings, and has a work of separation of 0.59 J/m² for this one", "AlGaAs₂ ends, before relaxing and in one cell of its face, in AlAs, GaAs at 2.0 Å", "PbS ends, before relaxing and in one cell of its face, in PbS, PbS at 3.0 Å", "AlGaAs₂'s indices are on its ordered cell's axes, and its (100) is the (110) face of its parent zincblende"], "other_endings": ["in the same DFT with AlGaAs₂ ending in GaAs, AlAs at 2.0 Å, which ranks 0.27 J/m² behind: valence offset +0.32 eV, conduction offset −1.13 eV, dipole −0.90 eV and work of separation 0.37 J/m², with a bare ionisation energy of 5.51 eV for AlGaAs₂ and S–Ga nearest across (its joined cell's furthest atom, of S, moved 0.94 Å)"], "bonding": "shortest distance across 2.29 Å (S–Al, the film's atom first); contacts within 1.17 times their covalent radii and 0.7 Å of both atoms' shortest: S–Al 4.4 per nm² at 2.29–2.34 Å, Pb–As 4.4 per nm² at 2.82–3.00 Å", "structure": {"cell_A": [[0.0, 5.672, 0.0], [-11.988, 0.0, 0.0], [0.0, 0.0, 60.48]], "symbols": "Ga As Al As Ga As Al As Ga As Al As Ga As Al As Ga As Al As Ga As Al As Ga As Al As Ga As Al As Ga As Al As Ga As Al As Ga As Al As Ga As Al As Ga As Al As Ga As Al As Ga As Al As Ga As Al As Ga As Al As Ga As Al As Pb S Pb S Pb S Pb S Pb S Pb S Pb S Pb S Pb S Pb S Pb S Pb S Pb S Pb S Pb S Pb S Pb S Pb S Pb S Pb S Pb S Pb S Pb S Pb S Pb S Pb S Pb S Pb S Pb S Pb S Pb S Pb S", "substrate_atoms": 72, "positions_from_the_learned_potential_A": [[-7.99, 5.25, 7.77], [-6.0, 4.08, 7.08], [-5.99, 2.85, 9.21], [-7.99, 1.43, 9.33], [-7.99, 5.65, 11.32], [-5.99, 4.22, 11.28], [-5.99, 2.84, 13.3], [-7.99, 1.42, 13.3], [-7.99, 0.0, 15.3], [-5.99, 4.25, 15.3], [-5.99, 2.84, 17.3], [-7.99, 1.42, 17.3], [-7.99, 0.0, 19.3], [-5.99, 4.25, 19.3], [-5.99, 2.84, 21.29], [-7.99, 1.42, 21.29], [-7.99, 0.0, 23.29], [-5.99, 4.25, 23.29], [-6.0, 2.84, 25.28], [-7.98, 1.43, 25.28], [-7.97, 0.09, 27.34], [-6.02, 4.24, 27.27], [-5.97, 2.78, 29.23], [-8.01, 1.41, 29.41], [-4.0, 5.25, 7.77], [-2.0, 4.08, 7.08], [-2.0, 2.85, 9.21], [-4.0, 1.43, 9.33], [-3.99, 5.65, 11.32], [-2.0, 4.22, 11.28], [-2.0, 2.84, 13.3], [-4.0, 1.42, 13.3], [-4.0, 0.0, 15.3], [-2.0, 4.25, 15.3], [-2.0, 2.84, 17.3], [-4.0, 1.42, 17.3], [-4.0, 0.0, 19.3], [-2.0, 4.25, 19.3], [-2.0, 2.84, 21.29], [-4.0, 1.42, 21.29], [-4.0, 0.0, 23.29], [-2.0, 4.25, 23.29], [-1.99, 2.83, 25.31], [-4.0, 1.43, 25.27], [-4.01, 5.63, 27.23], [-2.0, 4.24, 27.33], [-1.99, 2.73, 29.28], [-3.98, 1.33, 29.21], [-0.0, 5.25, 7.77], [-9.99, 4.08, 7.08], [-9.99, 2.85, 9.21], [-0.0, 1.43, 9.33], [-11.98, 5.65, 11.32], [-9.99, 4.22, 11.28], [-9.99, 2.84, 13.3], [0.0, 1.42, 13.3], [0.0, 0.0, 15.3], [-9.99, 4.25, 15.3], [-9.99, 2.84, 17.3], [0.0, 1.42, 17.3], [0.0, 0.0, 19.3], [-9.99, 4.25, 19.3], [-9.99, 2.84, 21.29], [0.0, 1.42, 21.29], [0.0, 0.0, 23.29], [-9.99, 4.25, 23.29], [-9.98, 2.82, 25.27], [-11.98, 1.42, 25.3], [-11.97, 5.61, 27.29], [-9.93, 4.29, 27.2], [-10.02, 2.86, 29.14], [-11.97, 1.42, 29.22], [-5.48, 5.65, 53.4], [-5.46, 2.82, 53.32], [-5.47, 2.82, 50.53], [-5.47, 5.66, 50.6], [-5.48, 5.66, 47.43], [-5.48, 2.82, 47.43], [-5.48, 2.82, 44.43], [-5.48, 5.66, 44.43], [-5.48, 5.66, 41.44], [-5.48, 2.82, 41.44], [-5.48, 2.82, 38.44], [-5.48, 5.66, 38.44], [-5.43, 5.65, 35.62], [-5.47, 2.91, 35.38], [-5.86, 2.11, 32.73], [-5.7, 4.19, 31.09], [-11.48, 5.65, 53.4], [-11.46, 2.82, 53.32], [-11.46, 2.82, 50.53], [-11.46, 5.66, 50.6], [-11.47, 5.66, 47.43], [-11.47, 2.82, 47.43], [-11.47, 2.82, 44.43], [-11.47, 5.66, 44.43], [-11.47, 5.66, 41.44], [-11.47, 2.82, 41.44], [-11.47, 2.82, 38.44], [-11.47, 5.66, 38.44], [-11.38, 5.65, 35.58], [-11.53, 2.85, 35.54], [-11.65, 2.06, 32.0], [-10.66, 4.24, 30.85], [-8.48, 2.82, 53.4], [-8.46, 5.66, 53.32], [-8.47, 5.66, 50.53], [-8.47, 2.82, 50.6], [-8.47, 2.82, 47.43], [-8.47, 5.66, 47.43], [-8.47, 5.66, 44.43], [-8.47, 2.82, 44.43], [-8.47, 2.82, 41.44], [-8.47, 5.66, 41.44], [-8.47, 5.66, 38.44], [-8.47, 2.82, 38.44], [-8.57, 2.8, 35.47], [-8.56, 5.63, 35.59], [-8.34, 5.27, 31.81], [-8.42, 2.47, 32.76], [-2.49, 2.82, 53.4], [-2.47, 5.66, 53.32], [-2.47, 5.66, 50.53], [-2.47, 2.82, 50.6], [-2.48, 2.82, 47.43], [-2.48, 5.66, 47.43], [-2.48, 5.66, 44.43], [-2.48, 2.82, 44.43], [-2.48, 2.82, 41.44], [-2.48, 5.66, 41.44], [-2.48, 5.66, 38.44], [-2.48, 2.82, 38.44], [-2.39, 2.85, 35.5], [-2.6, 0.0, 35.58], [-3.4, 0.04, 31.64], [-2.12, 3.25, 31.53]], "relaxed_positions_A": [[-7.99, 5.25, 7.77], [-6.0, 4.08, 7.08], [-5.99, 2.85, 9.21], [-7.99, 1.43, 9.33], [-7.99, 5.65, 11.32], [-5.99, 4.22, 11.28], [-5.99, 2.84, 13.3], [-7.99, 1.42, 13.3], [-7.99, 0.0, 15.3], [-5.99, 4.25, 15.3], [-5.99, 2.84, 17.3], [-7.99, 1.42, 17.3], [-7.99, 0.0, 19.3], [-5.99, 4.25, 19.3], [-5.99, 2.84, 21.29], [-7.99, 1.42, 21.29], [-7.99, 0.0, 23.29], [-5.99, 4.25, 23.29], [-6.0, 2.84, 25.28], [-7.98, 1.42, 25.28], [-7.97, 0.09, 27.34], [-6.02, 4.25, 27.29], [-5.97, 2.8, 29.25], [-8.02, 1.42, 29.42], [-4.0, 5.25, 7.77], [-2.0, 4.08, 7.08], [-2.0, 2.85, 9.21], [-4.0, 1.43, 9.33], [-3.99, 5.65, 11.32], [-2.0, 4.22, 11.28], [-2.0, 2.84, 13.3], [-4.0, 1.42, 13.3], [-4.0, 0.0, 15.3], [-2.0, 4.25, 15.3], [-2.0, 2.84, 17.3], [-4.0, 1.42, 17.3], [-4.0, 0.0, 19.3], [-2.0, 4.25, 19.3], [-2.0, 2.84, 21.29], [-4.0, 1.42, 21.29], [-4.0, 0.0, 23.29], [-2.0, 4.25, 23.29], [-1.99, 2.84, 25.32], [-3.99, 1.43, 25.28], [-4.0, 5.63, 27.23], [-2.0, 4.24, 27.35], [-1.99, 2.73, 29.31], [-3.99, 1.34, 29.22], [-0.0, 5.25, 7.77], [-9.99, 4.08, 7.08], [-9.99, 2.85, 9.21], [-0.0, 1.43, 9.33], [-11.98, 5.65, 11.32], [-9.99, 4.22, 11.28], [-9.99, 2.84, 13.3], [0.0, 1.42, 13.3], [0.0, 0.0, 15.3], [-9.99, 4.25, 15.3], [-9.99, 2.84, 17.3], [0.0, 1.42, 17.3], [0.0, 0.0, 19.3], [-9.99, 4.25, 19.3], [-9.99, 2.84, 21.29], [0.0, 1.42, 21.29], [0.0, 0.0, 23.29], [-9.99, 4.25, 23.29], [-9.98, 2.83, 25.28], [-11.98, 1.41, 25.31], [-11.97, 5.61, 27.29], [-9.92, 4.3, 27.22], [-10.04, 2.87, 29.17], [-11.97, 1.4, 29.25], [-5.5, 5.67, 53.36], [-5.48, 2.83, 53.27], [-5.49, 2.84, 50.48], [-5.48, 5.67, 50.55], [-5.49, 5.67, 47.38], [-5.49, 2.84, 47.38], [-5.49, 2.84, 44.38], [-5.49, 5.67, 44.38], [-5.49, 5.67, 41.39], [-5.49, 2.84, 41.39], [-5.49, 2.84, 38.4], [-5.49, 5.67, 38.4], [-5.45, 5.64, 35.57], [-5.5, 2.88, 35.39], [-5.85, 2.1, 32.7], [-5.7, 4.21, 31.1], [-11.49, 5.67, 53.36], [-11.47, 2.83, 53.27], [-11.48, 2.84, 50.48], [-11.48, 5.67, 50.55], [-11.48, 5.67, 47.38], [-11.48, 2.84, 47.38], [-11.48, 2.84, 44.38], [-11.48, 5.67, 44.38], [-11.48, 5.67, 41.39], [-11.48, 2.84, 41.39], [-11.48, 2.84, 38.4], [-11.48, 5.67, 38.4], [-11.39, 5.66, 35.5], [-11.55, 2.85, 35.52], [-11.66, 2.01, 32.04], [-10.71, 4.22, 30.89], [-8.5, 2.83, 53.36], [-8.48, 5.67, 53.27], [-8.48, 5.67, 50.48], [-8.48, 2.83, 50.55], [-8.49, 2.84, 47.38], [-8.49, 5.67, 47.38], [-8.49, 5.67, 44.38], [-8.49, 2.84, 44.38], [-8.49, 2.84, 41.39], [-8.49, 5.67, 41.39], [-8.49, 5.67, 38.4], [-8.49, 2.84, 38.4], [-8.57, 2.79, 35.42], [-8.56, 5.64, 35.54], [-8.36, 5.31, 31.81], [-8.42, 2.48, 32.73], [-2.5, 2.83, 53.36], [-2.48, 5.67, 53.27], [-2.49, 5.67, 50.48], [-2.49, 2.83, 50.55], [-2.49, 2.84, 47.38], [-2.49, 5.67, 47.38], [-2.49, 5.67, 44.38], [-2.49, 2.84, 44.38], [-2.49, 2.84, 41.39], [-2.49, 5.67, 41.39], [-2.49, 5.67, 38.4], [-2.49, 2.84, 38.4], [-2.41, 2.85, 35.43], [-2.58, 0.0, 35.55], [-3.37, 0.05, 31.65], [-2.13, 3.22, 31.58]], "largest_force_eV_per_A": 0.056}, "notes_on_the_results": {"warnings": ["Spin–orbit coupling may close or invert PbS's gap, so its edges may be out by a few tenths of an eV.", "The gap is broken only by edges that were corrected afterwards, with no charge allowed to follow.", "The joined cell has rearranged, moving an atom of S in PbS by 2.2 Å, and another search could end elsewhere.", "The crystals have begun to react or mix, and the values include that. These atoms have lost at least half of their shortest bonds to their own crystal, and are bonded to the other: 1 S of PbS (from Pb to Al).", "The comparison with measurements had no search of the whole zone, and took every spin–orbit shift from r²SCAN, so it doesn't test how the edges of PbS are found here."]}, "run_times": ["structure search with the learned potential PET-MAD and D3 (136 atoms): 262 s on 16 vCPUs (AMD EPYC).", "r²SCAN+rVV10 potentials and edges of a bulk crystal in our DFT code, 2 runs (2 to 4 atoms): 5 to 7 s each on 16 vCPUs (AMD EPYC, Intel Xeon).", "HSE06 band edges of a bulk crystal in our DFT code, 2 runs (2 to 4 atoms): 8 to 9 s each on 16 vCPUs (AMD EPYC).", "r²SCAN+rVV10 relaxation of a slab in our DFT code, 5 runs (64 to 136 atoms): 44 to 349 s each on 16 vCPUs (AMD EPYC, Intel Xeon).", "r²SCAN+rVV10 single point of a slab in our DFT code, 5 runs (64 to 136 atoms): 32 to 185 s each on 16 vCPUs (AMD EPYC).", "HSE06 band edges of AlGaAs₂, at listed points and over the zone, in our DFT code (4 atoms): 11 s on 16 vCPUs (AMD EPYC).", "HSE06 band edges of PbS, at listed points and over the zone, in our DFT code (2 atoms): 9 s on 16 vCPUs (AMD EPYC).", "HSE06 band edges of PbS over the zone, without and with spin–orbit coupling, each started from r²SCAN, in our DFT code (2 atoms): 54 s on 16 vCPUs (Intel Xeon)."]}